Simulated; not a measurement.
{"material": "F-43m CdTe(110) on Pnma MoO₃(100)", "family": "junctions of semiconductors and insulators", "design": {"substrate": "MoO3", "film": "CdTe", "fit": 1}, "method": "One abrupt interface between two stoichiometric slabs in vacuum, at 0 K, with the film strained to the substrate. Indices are on the axes of each space group's standard setting. Each crystal was relaxed beforehand in r²SCAN+rVV10 in VASP. The learned potential PET-MAD ranked its faces and endings, and with D3 chose the arrangement, and but for magnetic metals and some other magnets set the film's thinning and inner displacements and each slab's far face, which DFT holds as they are. r²SCAN+rVV10 in our DFT code (PAW, 480 eV, dipole correction) relaxed up to 6 Å on each side of the interface, and the same atoms of each slab alone, for up to three pairs of endings. The values are those of the pair with the highest work of separation less the cost of its two cuts, which is the potential's less what the bare slabs gain in DFT. Band edges are those of the unstrained bulk crystals in HSE06, plus any spin–orbit shift from r²SCAN in VASP, lined up by the atoms' potentials in each slab's middle, and followed to the interface along any field there.", "check_against_measurements": {"summary": "The valence offsets were compared with published measurements on 103 pairs, whatever face was measured, and the conduction offsets on 40, many of them derived from measured gaps. They were 0.91 and 0.93 eV off (root mean square). Half of the valence offsets were within 0.38 eV, but 19 missed by over 1 eV, and the worst by 3.9 eV. Sorted afterwards, those with a face that is said to be made neutral by a partly filled plane, or with a warning of a field, did no better than predicting no change, and those with a gap of over 6 eV were about 1.2 eV off. The work and the dipole are unchecked. About a fifth of the library was added after this comparison: most of its magnets, ordered alloys and semimetals, every crystal of over 24 atoms, and those with Pr, Nd or a noble gas.", "properties": {"valence offset": {"bar": "missed, with a mean error in a change of 0.92 eV, against a bar of 0.35 and 1.76 for predicting no change", "least_change_taken_as_resolved": "0.95 eV"}, "conduction offset": {"bar": "missed, with a mean error in a change of 0.70 eV, against a bar of 0.35 and 1.42 for predicting no change", "least_change_taken_as_resolved": "0.95 eV"}}}, "known_limit": "Our DFT code often warns that a k-mesh, which is shifted off Γ, lacks the crystal's symmetry. For 107 bulk crystals with that warning, the HSE06 gaps were within 0.1 eV of VASP's. Its effect on the slabs is untested.", "warnings": ["Nothing tests how far the two crystals would react in time, or whether this interface could be grown. Other faces, endings or oxygen contents can give very different values."], "caution": "Some of these results are doubtful; see the notes after them.", "substrate": {"formula": "MoO3", "space_group": "Pnma", "lattice_lengths_A": [13.616, 3.687, 3.901], "face": "(100)", "cells_in_the_ending": 1, "outer_planes_before_relaxing": "O, MoO at 1.8 Å, O at 2.2 Å", "on_the_relaxed_bare_face": "each element's outermost atom lies at a depth of 0.0 Å for O and 1.7 Å for Mo", "hse06_gap_eV": 3.2, "r2scan_rvv10_gap_without_spin_orbit_coupling_eV": 2.25, "spin_orbit_coupling_included": true, "bare_ionisation_energy_eV": 9.53, "bare_electron_affinity_eV": 6.32}, "film": {"formula": "CdTe", "space_group": "F-43m", "lattice_lengths_A": [6.527, 6.527, 6.527], "face": "(110)", "cells_in_the_ending": 1, "outer_planes_before_relaxing": "CdTe, CdTe at 2.3 Å", "on_the_relaxed_bare_face": "each element's outermost atom lies at a depth of 0.0 Å for Te and 0.8 Å for Cd", "note": "The lattice lengths are the unstrained crystal's, and the bare levels the strained film's.", "hse06_gap_eV": 1.29, "r2scan_rvv10_gap_without_spin_orbit_coupling_eV": 1.17, "spin_orbit_coupling_included": true, "bare_ionisation_energy_eV": 5.4, "bare_electron_affinity_eV": 4.11}, "fit": "3 cells of CdTe(110) on 6 of MoO₃(100), with [1-1-2] along [001], in 86.3 Å² and 204 atoms; the film is strained by −2.2% and −2.4% in the plane and +2.4% along its normal", "values": {"valence_offset_eV": 3.0, "conduction_offset_eV": 1.09, "work_of_separation_J_per_m2": 0.18, "shortest_distance_across_A": 3.17, "interface_dipole_eV": -1.13, "alignment": "staggered (type II), with the lower conduction edge in MoO₃ and the higher valence edge in CdTe"}, "standard_errors": {"valence_offset_eV": 0.2, "conduction_offset_eV": 0.2, "interface_dipole_eV": 0.2}, "definitions": {"valence_offset_eV": "The film's valence edge less the substrate's.", "conduction_offset_eV": "The film's conduction edge less the substrate's.", "work_of_separation_J_per_m2": "The energy to part the interface into two relaxed slabs, with the film still strained.", "shortest_distance_across_A": "The shortest distance between an atom of the substrate and one of the film.", "interface_dipole_eV": "How far joining raises the film's levels against the substrate's, from where a common vacuum level puts them.", "standard_errors": "Rough allowances for tied endings, a field in a slab, charge in r²SCAN's bands or a semimetal's gap on the k-mesh. They aren't statistical, and leave out the method's own error."}, "search": ["the learned potential PET-MAD, with D3's dispersion, relaxed 32 placings, and has a work of separation of 0.25 J/m² for this one", "MoO₃ ends, before relaxing and in one cell of its face, in O, MoO at 1.8 Å, O at 2.2 Å", "CdTe ends, before relaxing and in one cell of its face, in CdTe, CdTe at 2.3 Å"], "other_endings": [], "bonding": "shortest distance across 3.17 Å (Te–O, the film's atom first); contacts within 1.17 times their covalent radii and 0.7 Å of both atoms' shortest: none", "structure": {"cell_A": [[0.0, 7.803, 0.0], [-11.061, 0.0, 0.0], [0.0, 0.0, 57.6]], "symbols": "O Mo O O O O Mo O O Mo O O O O Mo O O Mo O O O O Mo O O Mo O O O O Mo O O Mo O O O O Mo O O Mo O O O O Mo O O Mo O O O O Mo O O Mo O O O O Mo O O Mo O O O O Mo O O Mo O O O O Mo O O Mo O O O O Mo O O Mo O O O O Mo O O Mo O O O O Mo O O Mo O O O O Mo O O Mo O O O O Mo O O Mo O O O O Mo O O Mo O O O O Mo O O Mo O O O O Mo O Cd Te Cd Te Cd Te Cd Te Cd Te Cd Te Cd Te Cd Te Cd Te Cd Te Cd Te Cd Te Cd Te Cd Te Cd Te Cd Te Cd Te Cd Te Cd Te Cd Te Cd Te Cd Te Cd Te Cd Te Cd Te Cd Te Cd Te Cd Te Cd Te Cd Te", "substrate_atoms": 144, "positions_from_the_learned_potential_A": [[-6.45, 0.11, 6.82], [-6.45, 0.28, 8.47], [-6.46, 2.02, 8.69], [-4.61, 7.79, 9.01], [-6.46, 3.9, 10.85], [-4.61, 1.88, 11.15], [-4.61, 3.61, 11.38], [-4.61, 3.77, 13.04], [-6.45, 1.82, 13.64], [-6.45, 1.65, 15.3], [-6.45, 3.82, 15.53], [-4.61, 1.95, 15.84], [-6.45, 1.95, 17.66], [-4.61, 0.08, 17.96], [-4.61, 2.25, 18.19], [-4.61, 2.08, 19.85], [-6.45, 0.13, 20.45], [-6.45, 0.28, 22.11], [-6.45, 2.0, 22.36], [-4.61, 7.77, 22.68], [-6.46, 3.9, 24.58], [-4.61, 1.88, 24.79], [-4.63, 3.59, 25.11], [-4.75, 3.66, 26.79], [-6.45, 4.01, 6.82], [-6.45, 4.18, 8.47], [-6.46, 5.92, 8.69], [-4.61, 3.89, 9.01], [-6.46, 0.0, 10.85], [-4.61, 5.78, 11.15], [-4.61, 7.51, 11.38], [-4.61, 7.67, 13.04], [-6.45, 5.72, 13.64], [-6.45, 5.55, 15.3], [-6.45, 7.72, 15.53], [-4.61, 5.85, 15.84], [-6.45, 5.85, 17.66], [-4.61, 3.98, 17.96], [-4.61, 6.15, 18.19], [-4.61, 5.99, 19.85], [-6.45, 4.04, 20.45], [-6.46, 4.19, 22.1], [-6.46, 5.92, 22.35], [-4.61, 3.9, 22.66], [-6.45, 7.79, 24.51], [-4.62, 5.77, 24.93], [-4.6, 7.51, 25.03], [-4.54, 7.79, 26.68], [-2.77, 0.11, 6.82], [-2.77, 0.28, 8.47], [-2.77, 2.02, 8.69], [-0.93, 7.79, 9.01], [-2.77, 3.9, 10.85], [-0.93, 1.88, 11.15], [-0.92, 3.61, 11.38], [-0.92, 3.77, 13.04], [-2.77, 1.82, 13.64], [-2.77, 1.65, 15.3], [-2.77, 3.82, 15.53], [-0.92, 1.95, 15.84], [-2.77, 1.95, 17.66], [-0.92, 0.08, 17.96], [-0.92, 2.25, 18.19], [-0.92, 2.08, 19.85], [-2.77, 0.13, 20.45], [-2.77, 0.28, 22.11], [-2.77, 2.01, 22.36], [-0.92, 7.79, 22.68], [-2.77, 3.9, 24.65], [-0.93, 1.87, 24.86], [-0.91, 3.59, 25.11], [-0.78, 3.75, 26.77], [-2.77, 4.01, 6.82], [-2.77, 4.18, 8.47], [-2.77, 5.92, 8.69], [-0.93, 3.89, 9.01], [-2.77, 0.0, 10.85], [-0.93, 5.78, 11.15], [-0.92, 7.51, 11.38], [-0.92, 7.67, 13.04], [-2.77, 5.72, 13.64], [-2.77, 5.55, 15.3], [-2.77, 7.72, 15.53], [-0.92, 5.85, 15.84], [-2.77, 5.85, 17.66], [-0.92, 3.98, 17.96], [-0.92, 6.15, 18.19], [-0.92, 5.99, 19.85], [-2.77, 4.04, 20.45], [-2.77, 4.18, 22.11], [-2.76, 5.91, 22.35], [-0.92, 3.89, 22.65], [-2.77, 7.78, 24.48], [-0.92, 5.76, 24.84], [-0.93, 7.49, 25.02], [-1.0, 7.67, 26.7], [-10.14, 0.11, 6.82], [-10.14, 0.28, 8.47], [-10.14, 2.02, 8.69], [-8.3, 7.79, 9.01], [-10.14, 3.9, 10.85], [-8.3, 1.88, 11.15], [-8.3, 3.61, 11.38], [-8.3, 3.77, 13.04], [-10.14, 1.82, 13.64], [-10.14, 1.65, 15.3], [-10.14, 3.82, 15.53], [-8.3, 1.95, 15.84], [-10.14, 1.95, 17.66], [-8.3, 0.08, 17.96], [-8.3, 2.25, 18.19], [-8.3, 2.08, 19.85], [-10.14, 0.13, 20.45], [-10.14, 0.28, 22.11], [-10.14, 2.0, 22.36], [-8.3, 7.79, 22.68], [-10.13, 3.88, 24.58], [-8.29, 1.87, 24.89], [-8.3, 3.6, 25.12], [-8.3, 3.79, 26.79], [-10.14, 4.01, 6.82], [-10.14, 4.18, 8.47], [-10.14, 5.92, 8.69], [-8.3, 3.89, 9.01], [-10.14, 0.0, 10.85], [-8.3, 5.78, 11.15], [-8.3, 7.51, 11.38], [-8.3, 7.67, 13.04], [-10.14, 5.72, 13.64], [-10.14, 5.55, 15.3], [-10.14, 7.72, 15.53], [-8.3, 5.85, 15.84], [-10.14, 5.85, 17.66], [-8.3, 3.98, 17.96], [-8.3, 6.15, 18.19], [-8.3, 5.99, 19.85], [-10.14, 4.04, 20.45], [-10.14, 4.19, 22.1], [-10.14, 5.91, 22.35], [-8.3, 3.89, 22.65], [-10.15, 7.79, 24.52], [-8.3, 5.76, 24.83], [-8.3, 7.49, 25.01], [-8.3, 7.66, 26.68], [-8.99, 2.69, 49.95], [-6.37, 2.49, 50.78], [-9.32, 6.13, 48.29], [-10.2, 1.0, 48.13], [-9.27, 2.3, 45.83], [-6.47, 2.35, 45.83], [-5.58, 3.6, 43.47], [-10.16, 1.05, 43.47], [-9.27, 2.3, 41.11], [-6.47, 2.35, 41.11], [-9.27, 6.2, 38.74], [-10.16, 1.05, 38.74], [-9.27, 2.3, 36.38], [-6.47, 2.35, 36.38], [-9.27, 6.2, 34.02], [-10.16, 1.05, 34.02], [-9.32, 2.24, 31.54], [-6.51, 2.26, 31.74], [-9.05, 6.57, 29.75], [-10.06, 1.23, 29.09], [-1.62, 5.29, 49.95], [-10.06, 5.09, 50.78], [-1.95, 0.93, 48.29], [-2.82, 3.6, 48.13], [-1.89, 4.9, 45.83], [-10.16, 4.96, 45.83], [-9.27, 6.2, 43.47], [-2.78, 3.66, 43.47], [-1.89, 4.9, 41.11], [-10.16, 4.96, 41.11], [-1.89, 1.0, 38.74], [-2.78, 3.66, 38.74], [-1.89, 4.9, 36.38], [-10.16, 4.96, 36.38], [-1.89, 1.0, 34.02], [-2.78, 3.66, 34.02], [-1.91, 4.88, 31.61], [-10.17, 4.93, 31.71], [-1.64, 1.37, 29.8], [-2.7, 3.83, 29.21], [-5.31, 0.08, 49.95], [-2.69, 7.69, 50.78], [-5.64, 3.53, 48.29], [-6.51, 6.2, 48.13], [-5.58, 7.5, 45.83], [-2.78, 7.56, 45.83], [-1.89, 1.0, 43.47], [-6.47, 6.26, 43.47], [-5.58, 7.5, 41.11], [-2.78, 7.56, 41.11], [-5.58, 3.6, 38.74], [-6.47, 6.26, 38.74], [-5.58, 7.5, 36.38], [-2.78, 7.56, 36.38], [-5.58, 3.6, 34.02], [-6.47, 6.26, 34.02], [-5.65, 7.39, 31.5], [-2.83, 7.54, 31.71], [-5.36, 3.89, 29.8], [-6.4, 6.32, 29.08]], "relaxed_positions_A": [[-6.45, 0.11, 6.82], [-6.45, 0.28, 8.47], [-6.46, 2.02, 8.69], [-4.61, 7.79, 9.01], [-6.46, 3.9, 10.85], [-4.61, 1.88, 11.15], [-4.61, 3.61, 11.38], [-4.61, 3.77, 13.04], [-6.45, 1.82, 13.64], [-6.45, 1.65, 15.3], [-6.45, 3.82, 15.53], [-4.61, 1.95, 15.84], [-6.45, 1.95, 17.66], [-4.61, 0.08, 17.96], [-4.61, 2.25, 18.19], [-4.61, 2.08, 19.85], [-6.45, 0.13, 20.45], [-6.45, 0.3, 22.11], [-6.44, 2.03, 22.33], [-4.61, 7.8, 22.64], [-6.46, 3.9, 24.43], [-4.61, 1.88, 24.74], [-4.63, 3.61, 25.0], [-4.79, 3.71, 26.66], [-6.45, 4.01, 6.82], [-6.45, 4.18, 8.47], [-6.46, 5.92, 8.69], [-4.61, 3.89, 9.01], [-6.46, 0.0, 10.85], [-4.61, 5.78, 11.15], [-4.61, 7.51, 11.38], [-4.61, 7.67, 13.04], [-6.45, 5.72, 13.64], [-6.45, 5.55, 15.3], [-6.45, 7.72, 15.53], [-4.61, 5.85, 15.84], [-6.45, 5.85, 17.66], [-4.61, 3.98, 17.96], [-4.61, 6.15, 18.19], [-4.61, 5.99, 19.85], [-6.45, 4.04, 20.45], [-6.45, 4.21, 22.11], [-6.46, 5.94, 22.33], [-4.6, 3.92, 22.66], [-6.45, 7.8, 24.47], [-4.61, 5.78, 24.85], [-4.6, 7.52, 24.99], [-4.52, 7.77, 26.64], [-2.77, 0.11, 6.82], [-2.77, 0.28, 8.47], [-2.77, 2.02, 8.69], [-0.93, 7.79, 9.01], [-2.77, 3.9, 10.85], [-0.93, 1.88, 11.15], [-0.92, 3.61, 11.38], [-0.92, 3.77, 13.04], [-2.77, 1.82, 13.64], [-2.77, 1.65, 15.3], [-2.77, 3.82, 15.53], [-0.92, 1.95, 15.84], [-2.77, 1.95, 17.66], [-0.92, 0.08, 17.96], [-0.92, 2.25, 18.19], [-0.92, 2.08, 19.85], [-2.77, 0.13, 20.45], [-2.76, 0.3, 22.11], [-2.77, 2.03, 22.33], [-0.92, 7.81, 22.64], [-2.77, 3.9, 24.54], [-0.93, 1.87, 24.81], [-0.91, 3.61, 25.0], [-0.75, 3.79, 26.65], [-2.77, 4.01, 6.82], [-2.77, 4.18, 8.47], [-2.77, 5.92, 8.69], [-0.93, 3.89, 9.01], [-2.77, 0.0, 10.85], [-0.93, 5.78, 11.15], [-0.92, 7.51, 11.38], [-0.92, 7.67, 13.04], [-2.77, 5.72, 13.64], [-2.77, 5.55, 15.3], [-2.77, 7.72, 15.53], [-0.92, 5.85, 15.84], [-2.77, 5.85, 17.66], [-0.92, 3.98, 17.96], [-0.92, 6.15, 18.19], [-0.92, 5.99, 19.85], [-2.77, 4.04, 20.45], [-2.77, 4.2, 22.11], [-2.76, 5.93, 22.33], [-0.93, 3.9, 22.66], [-2.76, 7.79, 24.43], [-0.91, 5.77, 24.78], [-0.93, 7.51, 25.0], [-1.02, 7.65, 26.66], [-10.14, 0.11, 6.82], [-10.14, 0.28, 8.47], [-10.14, 2.02, 8.69], [-8.3, 7.79, 9.01], [-10.14, 3.9, 10.85], [-8.3, 1.88, 11.15], [-8.3, 3.61, 11.38], [-8.3, 3.77, 13.04], [-10.14, 1.82, 13.64], [-10.14, 1.65, 15.3], [-10.14, 3.82, 15.53], [-8.3, 1.95, 15.84], [-10.14, 1.95, 17.66], [-8.3, 0.08, 17.96], [-8.3, 2.25, 18.19], [-8.3, 2.08, 19.85], [-10.14, 0.13, 20.45], [-10.14, 0.3, 22.11], [-10.14, 2.03, 22.33], [-8.3, 7.82, 22.65], [-10.13, 3.89, 24.43], [-8.29, 1.87, 24.81], [-8.3, 3.61, 24.99], [-8.29, 3.81, 26.65], [-10.14, 4.01, 6.82], [-10.14, 4.18, 8.47], [-10.14, 5.92, 8.69], [-8.3, 3.89, 9.01], [-10.14, 0.0, 10.85], [-8.3, 5.78, 11.15], [-8.3, 7.51, 11.38], [-8.3, 7.67, 13.04], [-10.14, 5.72, 13.64], [-10.14, 5.55, 15.3], [-10.14, 7.72, 15.53], [-8.3, 5.85, 15.84], [-10.14, 5.85, 17.66], [-8.3, 3.98, 17.96], [-8.3, 6.15, 18.19], [-8.3, 5.99, 19.85], [-10.14, 4.04, 20.45], [-10.14, 4.2, 22.11], [-10.14, 5.93, 22.33], [-8.3, 3.9, 22.63], [-10.15, 7.81, 24.48], [-8.31, 5.77, 24.76], [-8.3, 7.51, 24.99], [-8.29, 7.65, 26.66], [-8.99, 2.69, 49.93], [-6.37, 2.49, 50.77], [-9.32, 6.14, 48.27], [-10.2, 1.01, 48.12], [-9.27, 2.3, 45.82], [-6.47, 2.36, 45.82], [-5.58, 3.6, 43.46], [-10.16, 1.06, 43.46], [-9.27, 2.3, 41.09], [-6.47, 2.36, 41.09], [-9.27, 6.2, 38.73], [-10.16, 1.06, 38.73], [-9.27, 2.3, 36.37], [-6.47, 2.36, 36.37], [-9.27, 6.2, 34.0], [-10.16, 1.06, 34.0], [-9.33, 2.24, 31.55], [-6.52, 2.26, 31.73], [-9.04, 6.61, 29.8], [-10.06, 1.25, 29.06], [-1.62, 5.29, 49.93], [-10.06, 5.09, 50.77], [-1.95, 0.94, 48.27], [-2.82, 3.61, 48.12], [-1.9, 4.9, 45.82], [-10.16, 4.96, 45.82], [-9.27, 6.2, 43.46], [-2.78, 3.66, 43.46], [-1.9, 4.9, 41.09], [-10.16, 4.96, 41.09], [-1.9, 1.0, 38.73], [-2.78, 3.66, 38.73], [-1.9, 4.9, 36.37], [-10.16, 4.96, 36.37], [-1.9, 1.0, 34.0], [-2.78, 3.66, 34.0], [-1.93, 4.84, 31.58], [-10.18, 4.93, 31.69], [-1.64, 1.36, 29.82], [-2.72, 3.79, 29.13], [-5.31, 0.09, 49.93], [-2.69, 7.7, 50.77], [-5.64, 3.54, 48.27], [-6.51, 6.21, 48.12], [-5.58, 7.51, 45.82], [-2.78, 7.56, 45.82], [-1.9, 1.0, 43.46], [-6.47, 6.26, 43.46], [-5.58, 7.51, 41.09], [-2.78, 7.56, 41.09], [-5.58, 3.6, 38.73], [-6.47, 6.26, 38.73], [-5.58, 7.51, 36.37], [-2.78, 7.56, 36.37], [-5.58, 3.6, 34.0], [-6.47, 6.26, 34.0], [-5.64, 7.38, 31.51], [-2.82, 7.51, 31.69], [-5.37, 3.9, 29.84], [-6.4, 6.32, 29.06]], "largest_force_eV_per_A": 0.015}, "notes_on_the_results": {"warnings": ["In r²SCAN's narrower gaps the two crystals' bands overlap, so charge that passes between them may make the offsets too small."]}, "run_times": ["structure search with the learned potential PET-MAD and D3 (204 atoms): 642 s on 16 vCPUs (AMD EPYC).", "r²SCAN+rVV10 potentials and edges of a bulk crystal in our DFT code, 2 runs (2 to 16 atoms): 4 to 6 s each on 16 vCPUs (AMD EPYC).", "HSE06 band edges of a bulk crystal in our DFT code, 2 runs (2 to 16 atoms): 9 to 13 s each on 16 vCPUs (AMD EPYC, Intel Xeon).", "r²SCAN+rVV10 relaxation of a slab in our DFT code, 3 runs (60 to 204 atoms): 64 to 2,152 s each on 16 vCPUs (Intel Xeon).", "r²SCAN+rVV10 single point of a slab in our DFT code, 3 runs (60 to 204 atoms): 52 to 373 s each on 16 vCPUs (AMD EPYC)."]}